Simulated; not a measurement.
{"material": "P3₂21 SiO₂(10-10) on Pnma BaI₂(101)", "family": "junctions of semiconductors and insulators", "design": {"substrate": "BaI2", "film": "SiO2", "fit": 1}, "method": "One abrupt interface between two stoichiometric slabs in vacuum, at 0 K, with the film strained to the substrate. Indices are on the axes of each space group's standard setting. Each crystal was relaxed beforehand in r²SCAN+rVV10 in VASP. The learned potential PET-MAD ranked its faces and endings, and with D3 chose the arrangement, and but for magnetic metals and some other magnets set the film's thinning and inner displacements and each slab's far face, which DFT holds as they are. r²SCAN+rVV10 in our DFT code (PAW, 480 eV, dipole correction) relaxed up to 6 Å on each side of the interface, and the same atoms of each slab alone, for up to three pairs of endings. The values are those of the pair with the highest work of separation less the cost of its two cuts, which is the potential's less what the bare slabs gain in DFT. Band edges are those of the unstrained bulk crystals in HSE06, plus any spin–orbit shift from r²SCAN in VASP, lined up by the atoms' potentials in each slab's middle, and followed to the interface along any field there.", "check_against_measurements": {"summary": "The valence offsets were compared with published measurements on 103 pairs, whatever face was measured, and the conduction offsets on 40, many of them derived from measured gaps. They were 0.91 and 0.93 eV off (root mean square). Half of the valence offsets were within 0.38 eV, but 19 missed by over 1 eV, and the worst by 3.9 eV. Sorted afterwards, those with a face that is said to be made neutral by a partly filled plane, or with a warning of a field, did no better than predicting no change, and those with a gap of over 6 eV were about 1.2 eV off. The work and the dipole are unchecked. About a fifth of the library was added after this comparison: most of its magnets, ordered alloys and semimetals, every crystal of over 24 atoms, and those with Pr, Nd or a noble gas.", "properties": {"valence offset": {"bar": "missed, with a mean error in a change of 0.92 eV, against a bar of 0.35 and 1.76 for predicting no change", "least_change_taken_as_resolved": "0.95 eV"}, "conduction offset": {"bar": "missed, with a mean error in a change of 0.70 eV, against a bar of 0.35 and 1.42 for predicting no change", "least_change_taken_as_resolved": "0.95 eV"}}}, "warnings": ["Nothing tests how far the two crystals would react in time, or whether this interface could be grown. Other faces, endings or oxygen contents can give very different values."], "caution": "Some of these results are doubtful; see the notes after them.", "substrate": {"formula": "BaI2", "space_group": "Pnma", "lattice_lengths_A": [8.895, 5.285, 10.696], "face": "(101)", "cells_in_the_ending": 1, "outer_planes_before_relaxing": "I, Ba at 1.4 Å, I at 2.0 Å, I at 2.6 Å", "on_the_relaxed_bare_face": "each element's outermost atom lies at a depth of 0.0 Å for I and 1.6 Å for Ba", "hse06_gap_eV": 3.9, "r2scan_rvv10_gap_without_spin_orbit_coupling_eV": 3.68, "spin_orbit_coupling_included": true, "bare_ionisation_energy_eV": 6.68, "bare_electron_affinity_eV": 2.78}, "film": {"formula": "SiO2", "space_group": "P3_221", "lattice_lengths_A": [4.874, 4.874, 5.383], "face": "(10-10)", "cells_in_the_ending": 1, "outer_planes_before_relaxing": "O, SiO at 0.7 Å, SiO at 1.2 Å, O at 1.9 Å", "on_the_relaxed_bare_face": "each element's outermost atom lies at a depth of 0.0 Å for O and 0.9 Å for Si", "note": "The lattice lengths are the unstrained crystal's, and the bare levels the strained film's.", "hse06_gap_eV": 7.86, "r2scan_rvv10_gap_without_spin_orbit_coupling_eV": 6.59, "spin_orbit_coupling_included": false, "bare_ionisation_energy_eV": 10.58, "bare_electron_affinity_eV": 2.72}, "fit": "3 cells of SiO₂(10-10) on 1 of BaI₂(101), with [0001] along [010], in 73.5 Å² and 171 atoms; the film is strained by −1.8% and −4.9% in the plane and +1.7% along its normal", "values": {"valence_offset_eV": -2.58, "conduction_offset_eV": 1.39, "work_of_separation_J_per_m2": 0.92, "shortest_distance_across_A": 2.38, "interface_dipole_eV": 1.33, "alignment": "straddling (type I), with the lower conduction edge in BaI₂ and the higher valence edge in BaI₂"}, "standard_errors": {"work_of_separation_J_per_m2": 0.01, "valence_offset_eV": 0.09, "conduction_offset_eV": 0.09, "interface_dipole_eV": 0.12, "shortest_distance_across_A": 0.01}, "definitions": {"valence_offset_eV": "The film's valence edge less the substrate's.", "conduction_offset_eV": "The film's conduction edge less the substrate's.", "work_of_separation_J_per_m2": "The energy to part the interface into two relaxed slabs, with the film still strained.", "shortest_distance_across_A": "The shortest distance between an atom of the substrate and one of the film.", "interface_dipole_eV": "How far joining raises the film's levels against the substrate's, from where a common vacuum level puts them.", "standard_errors": "Rough allowances for tied endings, a field in a slab, charge in r²SCAN's bands or a semimetal's gap on the k-mesh. They aren't statistical, and leave out the method's own error."}, "search": ["the learned potential PET-MAD, with D3's dispersion, relaxed 96 placings of 6 pairs of endings, and has a work of separation of 0.86 J/m² for this one", "BaI₂ ends, before relaxing and in one cell of its face, in I, Ba at 1.4 Å, I at 2.0 Å, I at 2.6 Å", "SiO₂ ends, before relaxing and in one cell of its face, in O, SiO at 0.7 Å, SiO at 1.2 Å, O at 1.9 Å", "SiO₂ is chiral, and the search may have laid it in either hand"], "other_endings": ["in the same DFT with BaI₂ ending in I, Ba at 0.4 Å, I at 1.0 Å, I at 1.6 Å, which ranks 0.01 J/m² behind: valence offset −2.75 eV, conduction offset +1.22 eV, dipole +1.56 eV and work of separation 0.94 J/m², with a bare ionisation energy of 6.27 eV for BaI₂ and O–Ba nearest across (its joined cell's furthest atom, of O, moved 1.80 Å; less sure, for states deep in a bare slab's gap, a rearranged joined cell and a rearranged bare slab)", "in the same DFT with BaI₂ ending in I, BaI at 2.3 Å, which ranks 0.04 J/m² behind: valence offset −2.63 eV, conduction offset +1.34 eV, dipole +0.53 eV and work of separation 0.87 J/m², with a bare ionisation energy of 7.43 eV for BaI₂ and O–Ba nearest across (its joined cell's furthest atom, of I, moved 2.29 Å; less sure, for states deep in a bare slab's gap, a rearranged joined cell and a rearranged bare slab)", "another pair of endings ties with the first, in this ranking or in the potential's alone, so its values could have come first"], "bonding": "shortest distance across 2.38 Å (O–Ba, the film's atom first); contacts within 1.17 times their covalent radii and 0.7 Å of both atoms' shortest: O–Ba 2.7 per nm² at 2.38–2.89 Å, Si–I 2.7 per nm² at 2.49–2.65 Å", "structure": {"cell_A": [[5.285, 0.0, 0.0], [0.0, 13.912, 0.0], [0.0, 0.0, 57.6]], "symbols": "I Ba I I I Ba Ba I I I Ba I I Ba I I I Ba Ba I I I Ba I I Ba I I I Ba Ba I I I Ba I O Si O O O Si Si O O O Si O O O Si Si O O O Si O O O Si Si O O O Si O O O Si Si O O O Si O O O Si Si O O O Si O O O Si Si O O O Si O O O Si Si O O O Si O O O Si Si O O O Si O O O Si Si O O O Si O O O Si Si O O O Si O O O Si Si O O O Si O O O Si Si O O O Si O O O Si Si O O O Si O O O Si Si O O O Si O O O Si Si O O", "substrate_atoms": 36, "positions_from_the_learned_potential_A": [[4.0, 1.56, 6.76], [3.97, 4.61, 8.32], [1.32, 6.86, 8.15], [3.96, 10.31, 9.26], [1.33, 2.73, 9.73], [3.95, 13.82, 9.72], [1.32, 8.97, 11.22], [3.97, 5.99, 11.5], [1.31, 12.64, 11.76], [3.97, 1.82, 12.57], [1.32, 3.99, 13.06], [3.96, 9.92, 13.46], [1.32, 7.14, 14.47], [3.96, 13.07, 14.87], [1.32, 1.34, 15.42], [3.96, 4.46, 16.05], [1.32, 11.11, 16.42], [3.96, 8.08, 16.5], [1.32, 3.29, 18.26], [3.96, 0.27, 18.35], [1.32, 6.92, 18.72], [3.96, 10.04, 19.34], [1.32, 12.22, 19.9], [3.96, 4.23, 20.3], [1.32, 1.45, 21.31], [3.96, 7.38, 21.71], [1.31, 9.49, 22.14], [4.07, 12.7, 22.73], [1.13, 5.44, 23.45], [3.96, 2.5, 23.51], [1.52, 11.58, 24.74], [3.87, 8.92, 25.3], [1.33, 1.03, 25.37], [3.42, 4.33, 26.73], [1.24, 7.28, 27.61], [0.44, 11.45, 27.9], [0.32, 0.57, 50.84], [5.03, 9.94, 49.45], [3.84, 13.67, 48.85], [0.28, 10.9, 48.26], [2.76, 11.61, 47.66], [3.26, 13.12, 47.44], [1.45, 10.81, 47.15], [1.93, 0.01, 46.99], [4.4, 13.23, 46.3], [0.9, 11.36, 45.74], [5.01, 12.29, 45.14], [3.84, 11.35, 44.56], [0.33, 13.2, 43.96], [2.77, 0.02, 43.36], [3.28, 10.8, 43.15], [1.48, 13.12, 42.83], [1.99, 11.61, 42.63], [4.44, 10.89, 42.03], [0.92, 13.66, 41.43], [5.02, 9.96, 40.85], [3.84, 13.66, 40.26], [0.33, 10.88, 39.66], [2.77, 11.61, 39.06], [3.28, 13.12, 38.86], [1.48, 10.8, 38.54], [1.99, 0.02, 38.33], [4.44, 13.2, 37.73], [0.92, 11.34, 37.13], [5.02, 12.28, 36.55], [3.84, 11.34, 35.97], [0.33, 13.2, 35.37], [2.77, 0.02, 34.77], [3.28, 10.8, 34.56], [1.47, 13.14, 34.24], [2.0, 11.62, 34.03], [4.43, 10.86, 33.37], [0.81, 13.63, 32.85], [5.22, 10.06, 32.2], [3.72, 0.05, 31.62], [0.84, 10.96, 31.14], [3.07, 12.07, 30.02], [3.32, 13.72, 30.07], [1.87, 11.02, 29.89], [1.9, 0.28, 29.51], [4.62, 0.25, 29.18], [0.32, 5.21, 50.84], [5.03, 0.66, 49.45], [3.84, 4.39, 48.85], [0.28, 1.62, 48.26], [2.76, 2.33, 47.66], [3.26, 3.85, 47.44], [1.45, 1.54, 47.15], [1.93, 4.65, 46.99], [4.4, 3.95, 46.3], [0.9, 2.09, 45.74], [5.01, 3.02, 45.14], [3.84, 2.07, 44.56], [0.33, 3.93, 43.96], [2.77, 4.66, 43.36], [3.28, 1.53, 43.15], [1.48, 3.84, 42.83], [1.99, 2.34, 42.63], [4.44, 1.61, 42.03], [0.92, 4.39, 41.43], [5.02, 0.69, 40.85], [3.84, 4.39, 40.26], [0.33, 1.61, 39.66], [2.77, 2.34, 39.06], [3.28, 3.84, 38.86], [1.48, 1.53, 38.54], [1.99, 4.66, 38.33], [4.44, 3.93, 37.73], [0.92, 2.07, 37.13], [5.02, 3.0, 36.55], [3.84, 2.07, 35.97], [0.33, 3.93, 35.37], [2.77, 4.66, 34.77], [3.28, 1.53, 34.56], [1.45, 3.82, 34.24], [1.99, 2.33, 34.03], [4.48, 1.68, 33.5], [0.68, 4.24, 32.88], [5.02, 0.79, 32.28], [3.64, 5.2, 31.53], [0.46, 1.68, 31.16], [1.02, 2.55, 28.69], [2.42, 3.36, 29.0], [0.58, 1.25, 29.59], [1.95, 4.85, 29.49], [3.58, 2.65, 29.71], [0.32, 9.85, 50.84], [5.03, 5.3, 49.45], [3.84, 9.03, 48.85], [0.28, 6.26, 48.26], [2.76, 6.97, 47.66], [3.26, 8.48, 47.44], [1.45, 6.17, 47.15], [1.93, 9.28, 46.99], [4.4, 8.59, 46.3], [0.9, 6.73, 45.74], [5.01, 7.66, 45.14], [3.84, 6.71, 44.56], [0.33, 8.57, 43.96], [2.77, 9.29, 43.36], [3.28, 6.16, 43.15], [1.48, 8.48, 42.83], [1.99, 6.97, 42.63], [4.44, 6.25, 42.03], [0.92, 9.03, 41.43], [5.02, 5.32, 40.85], [3.84, 9.03, 40.26], [0.33, 6.25, 39.66], [2.77, 6.98, 39.06], [3.28, 8.48, 38.86], [1.48, 6.16, 38.54], [1.99, 9.29, 38.33], [4.44, 8.57, 37.73], [0.92, 6.71, 37.13], [5.02, 7.64, 36.55], [3.84, 6.71, 35.97], [0.33, 8.57, 35.37], [2.77, 9.29, 34.77], [3.28, 6.16, 34.56], [1.49, 8.47, 34.26], [2.0, 6.97, 34.03], [4.54, 6.37, 33.55], [0.98, 9.05, 32.86], [5.07, 5.47, 32.31], [4.14, 9.19, 31.37], [0.92, 6.21, 31.4], [2.82, 7.22, 30.04], [3.69, 8.6, 29.92], [2.37, 5.82, 30.73], [2.49, 9.61, 29.41], [4.81, 8.36, 28.85]], "relaxed_positions_A": [[4.0, 1.56, 6.76], [3.97, 4.61, 8.32], [1.32, 6.86, 8.15], [3.96, 10.31, 9.26], [1.33, 2.73, 9.73], [3.95, 13.82, 9.72], [1.32, 8.97, 11.22], [3.97, 5.99, 11.5], [1.31, 12.64, 11.76], [3.97, 1.82, 12.57], [1.32, 3.99, 13.06], [3.96, 9.92, 13.46], [1.32, 7.14, 14.47], [3.96, 13.07, 14.87], [1.32, 1.34, 15.42], [3.96, 4.46, 16.05], [1.32, 11.11, 16.42], [3.96, 8.08, 16.5], [1.32, 3.29, 18.26], [3.96, 0.27, 18.35], [1.32, 6.92, 18.72], [3.96, 10.04, 19.34], [1.32, 12.22, 19.9], [3.96, 4.23, 20.3], [1.32, 1.45, 21.31], [3.96, 7.38, 21.71], [1.31, 9.48, 22.17], [4.06, 12.67, 22.73], [1.16, 5.43, 23.46], [3.95, 2.5, 23.49], [1.5, 11.6, 24.73], [3.85, 8.89, 25.32], [1.31, 1.05, 25.37], [3.47, 4.32, 26.75], [1.3, 7.34, 27.62], [0.45, 11.47, 27.9], [0.35, 0.59, 50.83], [5.05, 9.95, 49.44], [3.87, 13.68, 48.84], [0.3, 10.91, 48.25], [2.79, 11.62, 47.65], [3.29, 13.14, 47.43], [1.48, 10.83, 47.14], [1.96, 0.02, 46.97], [4.42, 13.24, 46.29], [0.93, 11.38, 45.73], [5.04, 12.31, 45.13], [3.86, 11.36, 44.55], [0.35, 13.22, 43.95], [2.8, 0.03, 43.35], [3.31, 10.82, 43.14], [1.51, 13.13, 42.82], [2.02, 11.63, 42.62], [4.47, 10.9, 42.02], [0.95, 13.68, 41.42], [5.05, 9.98, 40.84], [3.87, 13.68, 40.25], [0.35, 10.9, 39.65], [2.8, 11.63, 39.05], [3.31, 13.13, 38.85], [1.51, 10.82, 38.53], [2.02, 0.03, 38.32], [4.47, 13.22, 37.72], [0.95, 11.36, 37.12], [5.05, 12.29, 36.54], [3.87, 11.36, 35.96], [0.35, 13.22, 35.36], [2.8, 0.03, 34.76], [3.31, 10.82, 34.55], [1.49, 13.14, 34.22], [2.02, 11.63, 34.03], [4.46, 10.89, 33.36], [0.84, 13.65, 32.84], [5.24, 10.07, 32.19], [3.74, 0.06, 31.61], [0.84, 10.98, 31.13], [3.09, 12.07, 30.01], [3.34, 13.72, 30.06], [1.88, 11.02, 29.89], [1.91, 0.29, 29.51], [4.63, 0.28, 29.17], [0.35, 5.23, 50.83], [5.05, 0.68, 49.44], [3.87, 4.41, 48.84], [0.3, 1.64, 48.25], [2.79, 2.35, 47.65], [3.29, 3.86, 47.43], [1.48, 1.55, 47.14], [1.96, 4.66, 46.97], [4.42, 3.97, 46.29], [0.93, 2.11, 45.73], [5.04, 3.03, 45.13], [3.86, 2.09, 44.55], [0.35, 3.94, 43.95], [2.8, 4.67, 43.35], [3.31, 1.54, 43.14], [1.51, 3.86, 42.82], [2.02, 2.35, 42.62], [4.47, 1.63, 42.02], [0.95, 4.4, 41.42], [5.05, 0.7, 40.84], [3.87, 4.4, 40.25], [0.35, 1.62, 39.65], [2.8, 2.35, 39.05], [3.31, 3.86, 38.85], [1.51, 1.54, 38.53], [2.02, 4.67, 38.32], [4.47, 3.94, 37.72], [0.95, 2.09, 37.12], [5.05, 3.02, 36.54], [3.87, 2.08, 35.96], [0.35, 3.94, 35.36], [2.8, 4.67, 34.76], [3.31, 1.54, 34.55], [1.48, 3.84, 34.23], [2.02, 2.34, 34.02], [4.5, 1.7, 33.49], [0.69, 4.25, 32.87], [5.04, 0.8, 32.27], [3.65, 5.19, 31.52], [0.49, 1.69, 31.14], [1.02, 2.56, 28.67], [2.42, 3.37, 28.98], [0.6, 1.27, 29.58], [1.95, 4.88, 29.47], [3.54, 2.66, 29.76], [0.35, 9.86, 50.83], [5.05, 5.31, 49.44], [3.87, 9.04, 48.84], [0.3, 6.27, 48.25], [2.79, 6.99, 47.65], [3.29, 8.5, 47.43], [1.48, 6.19, 47.14], [1.96, 9.3, 46.97], [4.42, 8.6, 46.29], [0.93, 6.74, 45.73], [5.04, 7.67, 45.13], [3.86, 6.72, 44.55], [0.35, 8.58, 43.95], [2.8, 9.31, 43.35], [3.31, 6.18, 43.14], [1.51, 8.5, 42.82], [2.02, 6.99, 42.62], [4.47, 6.26, 42.02], [0.95, 9.04, 41.42], [5.05, 5.34, 40.84], [3.87, 9.04, 40.25], [0.35, 6.26, 39.65], [2.8, 6.99, 39.05], [3.31, 8.5, 38.85], [1.51, 6.18, 38.53], [2.02, 9.31, 38.32], [4.47, 8.58, 37.72], [0.95, 6.72, 37.12], [5.05, 7.66, 36.54], [3.87, 6.72, 35.96], [0.35, 8.58, 35.36], [2.8, 9.31, 34.76], [3.31, 6.18, 34.55], [1.51, 8.49, 34.25], [2.02, 6.98, 34.02], [4.56, 6.37, 33.53], [1.0, 9.04, 32.84], [5.09, 5.48, 32.29], [4.14, 9.2, 31.38], [0.93, 6.21, 31.39], [2.84, 7.22, 30.07], [3.71, 8.6, 29.94], [2.38, 5.82, 30.72], [2.5, 9.61, 29.42], [4.85, 8.35, 28.89]], "largest_force_eV_per_A": 0.05}, "notes_on_the_results": {"warnings": ["Alone, the slab of SiO₂ has states deep in its gap, as a face that isn't fully reconstructed does. Its bare levels, the dipole and the work may therefore be far from a real surface's, and so may the line-up where the crystals hardly bond.", "The joined cell has rearranged, moving an atom of I in BaI₂ by 2.0 Å and an atom of O in SiO₂ by 2.5 Å, and another search could end elsewhere.", "Alone, the slab of SiO₂ has rearranged, moving an atom of O by 1.7 Å. Its bare levels are that slab's, and the work is measured against it."]}, "run_times": ["structure search with the learned potential PET-MAD and D3 (171 atoms): 934 s on 16 vCPUs (AMD EPYC).", "r²SCAN+rVV10 potentials and edges of a bulk crystal in our DFT code, 2 runs (9 to 12 atoms): 6 to 8 s each on 16 vCPUs (AMD EPYC).", "HSE06 band edges of a bulk crystal in our DFT code, 2 runs (9 to 12 atoms): 16 to 20 s each on 16 vCPUs (AMD EPYC).", "r²SCAN+rVV10 relaxation of a slab in our DFT code, 7 runs (36 to 171 atoms): 78 to 1,202 s each on 16 vCPUs (Intel Xeon).", "r²SCAN+rVV10 single point of a slab in our DFT code, 7 runs (36 to 171 atoms): 41 to 336 s each on 16 vCPUs (Intel Xeon)."]}